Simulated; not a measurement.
{"film": "amorphous InGaZnO₄", "defect": "an oxygen vacancy", "series": "Oxygen vacancies in amorphous InGaZnO₄, from site to site", "method": "Plane-wave PAW DFT in our DFT code, at the one k-point (¼, ¼, ¼) and at the film's own fixed lattice. r²SCAN found the structures, with the middle of a smooth cutoff at 330 eV in the searches and then at 540 eV. HSE06, DD-PBE0 and HISS are single points at those structures, at 510 eV. DD-PBE0 has 1/ε∞ = 0.276 of exact exchange, by the film's calculated ε∞, and HISS is a double range-separated hybrid. An even number of electrons was relaxed without spin, and then tested for a lower magnetic state in r²SCAN, but in the hybrids only at saddles with a narrow gap. \"HSE06, relaxed\" is no single point, but has each structure converged again in HSE06. At each charge DFT relaxed starting structures about the site, and for a full shell that stayed there a learned potential proposed more. The lowest form at the site was taken, which needn't be the lowest in the cell. Where hops were searched, it then settled, step by step, into any lower minimum that it reaches with its electrons kept, either over less than 0.2 eV or, if that minimum is no hop away, by a way no higher than its lowest hop. Values are for the settled form unless they say otherwise. A vacancy lies at that O site of the perfect film which is left over when all O are matched to those by the least movement, so it can move while trapped electrons stay on some of the same metals. An ionised one often settles at another site, and its main level then includes that move. Annealing, which wasn't done, would let an ionised one find lower sites and the glass close up further about it, and so raise its levels. A hop moves an O or H by over 1.5 Å to another site, or changes what an H is bonded to. It keeps any trapped electrons at every minimum and saddle on its way, and in r²SCAN has a barrier back of at least 0.15 eV. Its barrier is r²SCAN's highest saddle over the start, with no zero-point energy or correction for images. Where it has several, those within 0.1 eV of that one were tested too, and some lower ones, as where its prefactor is large. Its rate adds the waiting time over any of them that lengthens the wait by a quarter or more in some method. An untested one may still be the slowest. A rate is along that one way, and counts no time in any minimum but the start. A hop's end may fall further. A single hop may be undone, so these aren't the activation energies of diffusion. Climbing-image nudged elastic bands (NEBs) ran towards the likeliest neighbouring minima. A saddle was sought at each hump, and any that converged was relaxed down both sides, until saddles, or NEBs with no hump, joined the two ends, or a few rounds had run. The lowest hops found are given, with each sort of end in turn. Rates are from harmonic transition-state theory with quantum modes and no thermal expansion, times Skodje and Truhlar's tunnelling factor for a parabolic barrier. A prefactor is one saddle's rate divided by exp(−barrier/kT), so it includes the zero-point energy, which the barrier leaves out. Every method's rate has r²SCAN's prefactor, in which any other mode within 15 cm⁻¹ of zero counts as 15. The modes are the whole cell's, at the lower cutoff. Structures and charges are r²SCAN's. In, Ga and Zn count as bonded to O within 2.65, 2.35 and 2.5 Å, and to H within 2.45, 2.2 and 2.25. A bond to O is broken or made if it passes that by 0.15 Å on both sides. Coordinates are in Å from the O, the vacant site, the H or the middle of two H.", "film's_making": "The film is modelled by 8 cubic, periodic and stoichiometric cells of 168 atoms, with no surface and no hydrogen of their own. A learned potential cooled each from a melt, at 10 K/ps from 1,900 to 700 K, at no pressure. r²SCAN relaxed the cells to zero pressure, though a cube keeps a shear stress of about 1 GPa, and aged them: it put a vacancy (neutral, and +2) or a proton at each O, or a hydride beside each metal atom, relaxed, undid that and relaxed again, and kept any form that was over 0.04 eV lower with no O–O or metal–metal bond. A wider search can still find lower ones. A sputtered or ALD film isn't made so, and its structure may differ.", "known_errors": "At 34 sites r²SCAN's search was repeated with twice the effort and another seed. Of their 50 lowest barriers, 37 stayed within 0.05 eV. The rest moved by a median of 24%, and three several-fold, mostly as the defect began in another form. At the full cutoff and with opposite finite differences, 12 hops' r²SCAN prefactors moved by 0.08 of a decade (root mean square; 20%), but the harmonic approximation itself wasn't tested. Converged again in cells eight times as large, in r²SCAN at the lower cutoff, 61 barriers moved by 0.10 eV (root mean square; 12% of their mean), and most where the defect rearranges the film widely. Nine more had saddles whose filled level lay over r²SCAN's conduction edge or within 0.3 eV of it, and at least four of those ionised. Even with their electrons kept at the defect, the nine fell by 25% on average (17% in HSE06 at those structures), and two by over 75%. At the same structures, 31 r²SCAN barriers differed in VASP by 0.05 eV (root mean square; 6%). Against the RPA at the same structures, 36 barriers of defects with H were on average 12% lower in r²SCAN, and 7 to 8% in HSE06 and DD-PBE0, while HISS's scattered by 12%. For 24 of bare vacancies, the root mean square difference was 5% in HSE06 and DD-PBE0, 10% in r²SCAN and 14% in HISS. ", "lab_check": "We found no measured barrier or rate that is known to be this defect's, so these values are unchecked. Models of films' anneals and transistors' drift that were built on like calculations have missed their tests against measurements.", "cell": {"atoms": "In24 Ga24 Zn24 O96", "side_Å": 12.92, "film's_density_g/cm³": 5.84}, "site": "cell 8, site 111 (In2Zn2), an O that was chosen at random, apart from its cell's others", "charges": [{"charge": "+2", "start": {"vacant_O_site_in_the_perfect_film": {"its_metals_(and_how_many_O_each_has)": "Zn at 1.90 Å (3 O), Zn at 1.96 Å (4 O), In at 2.15 Å (6 O), In at 2.35 Å (6 O)", "Bader_charge_e": -1.29, "electron's_potential_energy_over_the_mean_at_O_eV": -0.22}}, "search": "12 relaxations at neighbouring places, 35 NEBs and 36 saddles", "hops": [{"hop": "the vacancy moves", "saddles_on_the_way": 3, "at_the_highest": "a rearrangement on the way", "film's_change": {"furthest_move": "Zn by 2.24 Å", "move_over_0.5_Å": "3 Zn, 3 O, 2 Ga and 1 In", "bonds_broken": "2 Ga–O and 8 Zn–O", "bonds_made": "3 In–O, 3 Ga–O and 6 Zn–O"}, "saddle": {"its_unstable_mode_moves_most": "Ga", "moving_O's_metals": "Ga at 1.82 Å (4 O), In at 2.06 Å (5 O)", "atoms_within_3.5_Å_of_the_moving_O_xyz": "O 0.00 0.00 0.00; Ga -1.12 -0.80 1.18; In -0.47 0.93 -1.77; Ga 1.18 0.70 2.11; O -0.24 -0.34 2.72; O 0.68 2.37 1.64; O 3.03 0.08 -0.64; O -2.85 -0.08 1.26; O -2.53 0.55 -1.77; O -1.65 -2.56 1.15; Ga 2.36 -0.44 -2.22; O 1.17 0.81 -3.06; Ga -3.30 0.94 -0.18; O 1.15 -3.20 0.76; O 2.81 -0.15 2.07", "imaginary_wavenumber_cm⁻¹": 78}, "end": {"metals_about_the_emptied_site": "InGaZn"}, "end_over_the_start_eV": {"r²SCAN": 0.64, "HSE06": 0.79, "DD-PBE0": 0.81, "HISS": 0.94, "HSE06, relaxed": 0.79}, "barrier_eV": {"r²SCAN": 0.93, "HSE06": 0.96, "DD-PBE0": 0.98, "HISS": 1.09, "HSE06, relaxed": 0.95}, "barrier's_range_across_methods": {"eV": 0.16, "percent_of_their_mean": 16}, "zero-point_change_eV": -0.01, "rates": {"100 °C": {"prefactor_THz": 22.0, "log10_of_the_rate_per_second": {"r²SCAN": 0.8, "HSE06": 0.4, "DD-PBE0": 0.1, "HISS": -1.4, "HSE06, relaxed": 0.5}, "range_in_decades": 2.2}, "250 °C": {"prefactor_THz": 21.0, "log10_of_the_rate_per_second": {"r²SCAN": 4.4, "HSE06": 4.1, "DD-PBE0": 3.9, "HISS": 2.8, "HSE06, relaxed": 4.2}, "range_in_decades": 1.5}, "400 °C": {"prefactor_THz": 21.0, "log10_of_the_rate_per_second": {"r²SCAN": 6.4, "HSE06": 6.1, "DD-PBE0": 6.0, "HISS": 5.1, "HSE06, relaxed": 6.2}, "range_in_decades": 1.2}}}, {"hop": "the vacancy moves", "saddles_on_the_way": 1, "film's_change": {"furthest_move": "O by 2.57 Å", "move_over_0.5_Å": "3 O and 3 Zn", "bonds_broken": "2 In–O and 7 Zn–O", "bonds_made": "3 In–O and 4 Zn–O"}, "saddle": {"its_unstable_mode_moves_most": "Zn", "moving_O's_metals": "Zn at 2.15 Å (4 O), In at 2.16 Å (6 O), In at 2.18 Å (5 O), In at 2.53 Å (5 O)", "atoms_within_3.5_Å_of_the_moving_O_xyz": "O 0.00 0.00 0.00; Zn -1.76 -0.18 -1.21; In 1.36 0.42 -1.63; In 1.37 0.51 1.62; In -1.65 1.08 1.59; O -0.38 -0.15 2.67; Zn 0.68 -2.74 -0.41; O -0.67 0.03 -2.81; O 1.24 -1.79 -1.93; O 2.52 1.53 0.25; O -2.78 1.18 -0.20; In -0.82 -2.20 2.52", "imaginary_wavenumber_cm⁻¹": 79}, "end": {"metals_about_the_emptied_site": "In3Zn"}, "end_over_the_start_eV": {"r²SCAN": 0.03, "HSE06": 0.01, "DD-PBE0": 0.0, "HISS": -0.05, "HSE06, relaxed": 0.01}, "barrier_eV": {"r²SCAN": 0.94, "HSE06": 1.0, "DD-PBE0": 1.02, "HISS": 1.12, "HSE06, relaxed": 0.98}, "barrier's_range_across_methods": {"eV": 0.17, "percent_of_their_mean": 17}, "zero-point_change_eV": -0.02, "rates": {"100 °C": {"prefactor_THz": 63.0, "log10_of_the_rate_per_second": {"r²SCAN": 1.1, "HSE06": 0.3, "DD-PBE0": 0.0, "HISS": -1.3, "HSE06, relaxed": 0.6}, "range_in_decades": 2.3}, "250 °C": {"prefactor_THz": 62.0, "log10_of_the_rate_per_second": {"r²SCAN": 4.7, "HSE06": 4.2, "DD-PBE0": 3.9, "HISS": 3.0, "HSE06, relaxed": 4.4}, "range_in_decades": 1.7}, "400 °C": {"prefactor_THz": 62.0, "log10_of_the_rate_per_second": {"r²SCAN": 6.7, "HSE06": 6.3, "DD-PBE0": 6.1, "HISS": 5.4, "HSE06, relaxed": 6.5}, "range_in_decades": 1.3}}}, {"hop": "the vacancy moves", "saddles_on_the_way": 1, "at_the_highest": "a rearrangement on the way", "film's_change": {"furthest_move": "O by 3.12 Å", "move_over_0.5_Å": "2 O and 4 Zn", "bonds_broken": "1 In–O and 4 Zn–O", "bonds_made": "2 In–O and 4 Zn–O"}, "saddle": {"its_unstable_mode_moves_most": "Zn", "moving_O's_metals": "Zn at 1.84 Å (4 O), In at 2.16 Å (6 O), In at 2.17 Å (6 O)", "atoms_within_3.5_Å_of_the_moving_O_xyz": "O 0.00 0.00 0.00; Zn 0.06 -1.83 0.22; In -1.83 1.00 0.55; In 0.97 1.61 -1.09; O -0.98 2.42 -0.76; O -0.69 0.96 2.50; Zn 2.76 -0.49 0.24; O 0.03 0.51 -2.80; O -0.15 -2.69 -1.51; O 1.33 2.79 0.82; O 2.52 0.05 2.07; O -0.04 -2.61 2.02; Zn -0.26 -1.41 -2.99; O 3.08 1.12 -1.02; O 2.23 -2.66 0.37", "imaginary_wavenumber_cm⁻¹": 69}, "end": {"metals_about_the_emptied_site": "InZn2"}, "end_over_the_start_eV": {"r²SCAN": -0.13, "HSE06": -0.15, "DD-PBE0": -0.15, "HISS": -0.08, "HSE06, relaxed": -0.15}, "barrier_eV": {"r²SCAN": 1.19, "HSE06": 1.17, "DD-PBE0": 1.19, "HISS": 1.29, "HSE06, relaxed": 1.17}, "barrier's_range_across_methods": {"eV": 0.12, "percent_of_their_mean": 10}, "zero-point_change_eV": -0.05, "rates": {"100 °C": {"prefactor_THz": 220.0, "log10_of_the_rate_per_second": {"r²SCAN": -1.7, "HSE06": -1.5, "DD-PBE0": -1.7, "HISS": -3.1, "HSE06, relaxed": -1.5}, "range_in_decades": 1.7}, "250 °C": {"prefactor_THz": 190.0, "log10_of_the_rate_per_second": {"r²SCAN": 2.8, "HSE06": 3.0, "DD-PBE0": 2.8, "HISS": 1.8, "HSE06, relaxed": 3.0}, "range_in_decades": 1.2}, "400 °C": {"prefactor_THz": 170.0, "log10_of_the_rate_per_second": {"r²SCAN": 5.3, "HSE06": 5.5, "DD-PBE0": 5.4, "HISS": 4.6, "HSE06, relaxed": 5.5}, "range_in_decades": 0.9}}}]}, {"charge": "0", "start": {"vacant_O_site_in_the_perfect_film": {"its_metals_(and_how_many_O_each_has)": "Zn at 1.90 Å (3 O), Zn at 1.96 Å (4 O), In at 2.15 Å (6 O), In at 2.35 Å (6 O)", "Bader_charge_e": -1.29, "electron's_potential_energy_over_the_mean_at_O_eV": -0.22}, "trapped_electrons": {"of_the_highest_filled_level": "In with 4 O has 20% (and gains 0.70 e), Zn with 3 O has 19% (and gains 0.38 e)", "closest_of_those_metals": "In–Zn at 2.58 Å, against 3.26 in the perfect film"}}, "search": "13 relaxations at neighbouring places, 14 NEBs and 15 saddles", "ionising": "It can give electrons to the conduction band. In r²SCAN the lowest such way found has its top 1.05 eV over the start. That is only an upper bound, and has no rate, since the band lies well over its true edge at this k-point. That way is lower than any hop that was found at this charge, so in r²SCAN it would probably ionise first.", "hops": [{"hop": "the vacancy moves", "saddles_on_the_way": 4, "film's_change": {"furthest_move": "O by 3.44 Å", "move_over_0.5_Å": "4 O and 4 Zn", "bonds_broken": "2 In–O and 6 Zn–O", "bonds_made": "4 In–O and 5 Zn–O"}, "saddle": {"its_unstable_mode_moves_most": "O", "moving_O's_metals": "Zn at 1.88 Å (4 O), In at 2.11 Å (6 O), In at 2.28 Å (5 O)", "atoms_within_3.5_Å_of_the_moving_O_xyz": "O 0.00 0.00 0.00; Zn -0.49 -1.81 0.12; In -1.69 1.16 0.48; In 1.08 1.71 -1.06; Zn 2.54 -0.20 0.30; O -0.84 2.63 -0.72; O -0.63 1.40 2.43; O 0.19 0.75 -2.84; O 0.10 -2.51 -1.57; O 0.03 -2.36 1.96; Zn -0.08 -1.18 -2.97; O -2.95 0.39 -1.20; O 2.47 0.43 2.13", "imaginary_wavenumber_cm⁻¹": 89}, "end": {"trapped_electrons": {"of_the_highest_filled_level": "In with 4 O has 22% (and gains 0.72 e), Zn with 3 O has 22% (and gains 0.45 e)", "closest_of_those_metals": "In–Zn at 2.60 Å, against 3.21 in the perfect film"}, "metals_about_the_emptied_site": "InZn2"}, "end_over_the_start_eV": {"r²SCAN": 0.04, "HSE06": 0.0, "DD-PBE0": -0.03, "HISS": -0.06, "HSE06, relaxed": 0.0}, "barrier_eV": {"r²SCAN": 1.16, "HSE06": 1.36, "DD-PBE0": 1.47, "HISS": 1.74, "HSE06, relaxed": 1.38}, "barrier's_range_across_methods": {"eV": 0.58, "percent_of_their_mean": 41}, "zero-point_change_eV": -0.03, "rates": {"100 °C": {"prefactor_THz": 2.3, "log10_of_the_rate_per_second": {"DD-PBE0": -7.4, "HISS": -11.2}, "range_in_decades": 3.7}, "250 °C": {"prefactor_THz": 2.0, "log10_of_the_rate_per_second": {"DD-PBE0": -1.8, "HISS": -4.5}, "range_in_decades": 2.7}, "400 °C": {"prefactor_THz": 1.9, "log10_of_the_rate_per_second": {"DD-PBE0": 1.3, "HISS": -0.8}, "range_in_decades": 2.1}}, "notes": ["At the saddle, in r²SCAN, HSE06 and relaxed HSE06, the highest filled level lies over the conduction edge or within 0.3 eV of it, so in a larger cell the band may take its electrons."]}]}], "note_on_the_runs": "A run of rough relaxations has up to four, with the time of all and the steps of the longest.", "run_times": ["rough r²SCAN relaxations of a search, in our DFT code, 7 runs (167 atoms): 91 to 389 s each on 8 vCPUs (AMD EPYC, Intel Xeon).", "rough r²SCAN bands, with their saddles and descents, in our DFT code, 49 runs (167 atoms): 160 to 2,611 s each on 8 vCPUs (AMD EPYC, Intel Xeon).", "r²SCAN saddle search and single point, in our DFT code, 5 runs (167 atoms): 218 to 419 s each on 8 vCPUs (AMD EPYC, Intel Xeon).", "single points in HSE06, DD-PBE0, HISS, with the search for lower states, in our DFT code, 8 runs (167 atoms): 40 to 98 s each on one H200.", "HSE06 saddle search and single point, in our DFT code, 4 runs (167 atoms): 27 to 35 s each on one H200.", "r²SCAN relaxation and single point, in our DFT code, 4 runs (167 atoms): 202 to 290 s each on 8 vCPUs (AMD EPYC).", "HSE06 relaxation and single point, in our DFT code, 4 runs (167 atoms): 21 to 29 s each on one H200.", "the whole cell's rough r²SCAN force constants, by finite differences, in our DFT code, 5 runs (167 atoms): 157 to 207 s each on one H200.", "the whole cell's rough r²SCAN force constants, by finite differences, in our DFT code (167 atoms): 192 s on one H100."]}